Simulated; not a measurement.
{"solid": "TiZn3", "about": "A crystal that was tested as a rival to conductors in their atomic layer deposition. It may be unstable, or no solid at these temperatures. It was relaxed from a database's structure, with no shaking. No other forms were searched, so this needn't be the lowest or the usual one.", "method": "Plane-wave PAW DFT, with no Hubbard U or spin–orbit coupling. rev-vdW-DF2 made the structures, and the other functionals are single points on those. Each energy had a search for lower electronic states, and is extrapolated to no smearing. optB88-vdW is close kin to rev-vdW-DF2, so their agreement shows little, and RPBE has no dispersion, which leaves layered and molecular crystals strained or unbound. Every functional's thermal terms come from rev-vdW-DF2's harmonic phonons (by phonopy), at a fixed volume, with no electronic, magnetic or configurational entropy. Melting, sublimation and other changes of phase are ignored.", "lab_check": "This sort of solid hasn't been checked against measurements here.", "formation_in_eV_an_atom": {"from": "solid Ti and solid Zn", "static_energy": {"rev-vdW-DF2": -0.207, "r²SCAN+rVV10": -0.229, "optB88-vdW": -0.205, "RPBE": -0.182}, "agreement_on_that": "The methods agree on the sign, and range over 0.05 eV an atom, or 23% of their mean.", "enthalpy_at_298_K": {"rev-vdW-DF2": -0.206, "r²SCAN+rVV10": -0.228, "optB88-vdW": -0.204, "RPBE": -0.181}, "free_energy_at_200_°C": {"rev-vdW-DF2": -0.178, "r²SCAN+rVV10": -0.201, "optB88-vdW": -0.177, "RPBE": -0.153}, "free_energy_at_300_°C": {"rev-vdW-DF2": -0.172, "r²SCAN+rVV10": -0.195, "optB88-vdW": -0.171, "RPBE": -0.147}, "free_energy_at_400_°C": {"rev-vdW-DF2": -0.166, "r²SCAN+rVV10": -0.189, "optB88-vdW": -0.165, "RPBE": -0.141}}, "in_rev-vdW-DF2": {"space_group": "Pm-3m (221)", "volume_in_Å³_an_atom": 14.81, "shortest_distances_in_Å": {"Ti–Zn": 2.757, "Zn–Zn": 2.757}, "structure": {"cell": {"a_Å": 3.898, "b_Å": 3.898, "c_Å": 3.898, "alpha": 90.0, "beta": 90.0, "gamma": 90.0}, "fractional_positions": "Ti 0.0000 0.0000 0.0000; Zn 0.0000 0.5000 0.5000; Zn 0.5000 0.5000 0.0000; Zn 0.5000 0.0000 0.5000"}, "phonons": {"atoms_in_the_supercell": 36, "highest_in_cm⁻¹_with_no_LO–TO_splitting": 271, "zero_point_energy_in_eV_an_atom": 0.029, "entropy_at_298_K_in_J/K_a_mole_of_formula_units": 136.8}}, "run_times": ["rev-vdW-DF2 relaxation of a crystal (4 atoms): 7 s on 16 vCPUs (AMD EPYC).", "rev-vdW-DF2 single point, with a search for lower electronic states (4 atoms): 12 s on 16 vCPUs (AMD EPYC).", "r²SCAN+rVV10 single point, with a search for lower electronic states (4 atoms): 10 s on 16 vCPUs (AMD EPYC).", "optB88-vdW single point, with a search for lower electronic states (4 atoms): 10 s on 16 vCPUs (AMD EPYC).", "RPBE single point, with a search for lower electronic states (4 atoms): 14 s on 16 vCPUs (AMD EPYC).", "rev-vdW-DF2 forces for phonopy's finite displacements, in the DFT code (36 atoms): 43 s on 16 vCPUs (AMD EPYC)."]}